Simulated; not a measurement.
{"series": "Adsorption of the chlorosilanes on Ge(100)-(2×1), with one Cl on each dimer atom", "what_changes": "the number of Cl", "about": "These values are gathered from the members' own records, and the series may have further members that aren't given here. A pair of members is compared in the methods that have both. The methods disagree on it if two put it in opposite orders, each by more than any stated margin, and it's otherwise too close to tell if one is within that margin. Signs are counted likewise. A percentage is null where the mean size is within the margin. Agreement between methods doesn't show that they're right.", "quantities": [{"quantity": "adsorption energy, in eV", "methods_and_checks": ["Plane-wave PAW DFT, with one adsorbate in a periodic slab's cell. A learned potential proposed the poses, r²SCAN+rVV10 relaxed the best, and the other functionals took its lowest structure, which they relaxed again on metals and left as it was elsewhere, so another form may be lower in them. Each value is for the lowest structure found in which the adsorbate stays whole, counted from the clean slab and the free adsorbate, and is negative for binding. A member that reacted in every start, or in effect in its lowest structure, is missing. Reactions weren't searched for and no barrier was calculated, so a member with no remark on a lower product may be only metastable too. Members can also differ in their cell, as each one's coverage shows, and unlike surfaces in their slab's thickness and in how fully they're ended."], "members": [{"member": "SiH4", "note": "0.8 per nm²; no bond to the surface; its class is unchecked against measurements", "r²SCAN+rVV10": -0.13, "rev-vdW-DF2": -0.12, "RPBE-D3": -0.13, "HSE06-D3": -0.18, "ωB97M-V": -0.15}, {"member": "SiH2Cl2", "note": "0.8 per nm²; no bond to the surface; its class is unchecked against measurements", "r²SCAN+rVV10": -0.25, "rev-vdW-DF2": -0.22, "RPBE-D3": -0.22, "HSE06-D3": -0.32, "ωB97M-V": -0.3}, {"member": "SiHCl3", "note": "0.8 per nm²; no bond to the surface; its class is unchecked against measurements", "r²SCAN+rVV10": -0.27, "rev-vdW-DF2": -0.24, "RPBE-D3": -0.25, "HSE06-D3": -0.36, "ωB97M-V": -0.32}, {"member": "SiCl4", "note": "0.8 per nm²; no bond to the surface; its class is unchecked against measurements", "r²SCAN+rVV10": -0.27, "rev-vdW-DF2": -0.24, "RPBE-D3": -0.25, "HSE06-D3": -0.35, "ωB97M-V": -0.31}], "agreement": {"margin": 0.05, "all methods": {"on_each_member's_sign": {"agree": 4, "disagree": 0}, "on_each_pair's_order": {"agree": 3, "disagree": 0, "too_close_to_tell": 3}}, "rev-vdW-DF2 against r²SCAN+rVV10": {"on_each_member's_sign": {"agree": 4, "disagree": 0}, "on_each_pair's_order": {"agree": 3, "disagree": 0, "too_close_to_tell": 3}, "mean_difference": 0.025, "mean_absolute_difference_as_percent_of_the_mean_size": 10.9, "mean_absolute_difference_in_changes_between_members_as_percent_of_their_mean_size": 13.6}, "RPBE-D3 against r²SCAN+rVV10": {"on_each_member's_sign": {"agree": 4, "disagree": 0}, "on_each_pair's_order": {"agree": 3, "disagree": 0, "too_close_to_tell": 3}, "mean_difference": 0.0175, "mean_absolute_difference_as_percent_of_the_mean_size": 7.6, "mean_absolute_difference_in_changes_between_members_as_percent_of_their_mean_size": 20.5}, "HSE06-D3 against r²SCAN+rVV10": {"on_each_member's_sign": {"agree": 4, "disagree": 0}, "on_each_pair's_order": {"agree": 3, "disagree": 0, "too_close_to_tell": 3}, "mean_difference": -0.0725, "mean_absolute_difference_as_percent_of_the_mean_size": 31.5, "mean_absolute_difference_in_changes_between_members_as_percent_of_their_mean_size": 29.5}, "ωB97M-V against r²SCAN+rVV10": {"on_each_member's_sign": {"agree": 4, "disagree": 0}, "on_each_pair's_order": {"agree": 3, "disagree": 0, "too_close_to_tell": 3}, "mean_difference": -0.04, "mean_absolute_difference_as_percent_of_the_mean_size": 17.4, "mean_absolute_difference_in_changes_between_members_as_percent_of_their_mean_size": 22.7}}}]}